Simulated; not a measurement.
{"reaction": "SnCl2 + AlI3 → SnClI + AlClI2", "what": "Exchange of ligands in the gas: Cl on Sn changes places with I on the Al of AlI3.", "about": "One reaction of two uncharged molecules in the gas. The first is a precursor for atomic layer or chemical vapour deposition, a fragment of one or the product of its earlier exchanges, and the other a co-reactant, etchant, by-product or radical that it may meet. Such reactions run where doses overlap, and are only analogues of those on a surface. The reaction was listed by rule, so the same pair may react faster in another way, and its molecules may never have been made. Each is taken as a monomer, though some, such as BH3 and many of Al's, dimerise. Formulas show which atoms are joined, and no multiple bonds.", "method": {"program": "PySCF 2.15.1, in Gaussian basis sets with density fitting. Elements beyond Kr have scalar-relativistic core potentials, and lighter ones no relativity.", "search": "The learned potential OrbMol-v2 searched each molecule's shapes, conformers and spins. It sought the path from random guesses with the bonds half made, and by drawing the free molecules together, and followed each saddle down on both sides. Isomers of one complex are taken to interconvert freely.", "structures": "The lowest few forms of each molecule and the lowest path's saddles were relaxed in ωB97X-D3(BJ), in def2-TZVP with def2-SVP on C and H. So were that path's intermediates, and the reactants' complex and the deepest one where the potential binds them by over 34 kJ/mol, in one whole spin. That functional also gave the harmonic vibrations (by finite differences), the dipoles, the Mayer bond orders and the Hirshfeld charges, whose free atoms are spherical, spin-restricted Hartree–Fock ones.", "energies": "Single points on those structures in def2-TZVPD, with no counterpoise correction. ωB97M-V is the main method, and each molecule has the spin that is lowest in it. Open shells are unrestricted, and so is a singlet saddle, pair's complex or molecule with a partly filled d shell, where ωB97X-D3(BJ) finds that lower. Those states were tested for stability only in that functional, from which the others start. The d⁰ molecules of Cr, Ru and Os were tested too, unless a doubt says otherwise, but are taken as open shells only where all four functionals prefer that by 8 kJ/mol or more, since exact exchange favours it. Other singlet molecules are restricted and untested. r²SCAN has no exact exchange, and usually puts barriers too low. Spin–orbit coupling is left out, but for the levels of free O, OH and halogen atoms, which are from separate first-order PBE0 runs in our DFT code.", "CCSD(T)": "On restricted Hartree–Fock orbitals with a frozen core, in def2-TZVPP, plus MP2's change on going to def2-QZVPP. It isn't extrapolated to a complete basis. Transition metals' outer s and p shells, and the d shells of Ga to Br and In to I, are correlated in these valence bases with no counterpoise correction, which overbinds their saddles and complexes (by up to 26 kJ/mol, or 39%, in a few tests in MP2).", "thermal_terms": "Ideal gases at 1 bar, of rigid rotors with unscaled harmonic vibrations, each in one conformer. The entropy of modes under about 100 cm⁻¹ is damped by Grimme's formula. All the methods share these terms.", "rates": "Transition-state theory from the free reactants over each saddle, with Eckart's tunnelling. That is in series with their meeting, as hard spheres 5 Å across, and with the products' parting, by detailed balance with such a meeting (or for a single product, with its falling apart at kT/h). They're forward rates, in the limit of high pressure, with any complex in a steady state. An error of 10 kJ/mol changes one eightfold at 300 °C. The shared entropies' error can be tenfold too, and isn't in the spread."}, "known_errors": ["Against measurements on small molecules, ωB97M-V missed three of our five marks. Its reaction enthalpies are off by 7 kJ/mol on average (8%) in 27 cases with no transition metal, which passed, and by 20 (24%) in 14 with one, which missed. Its 16 rates of abstraction are off threefold on average, which passed. Its 12 other rates are off twentyfold, and their changes between like cases by 106%, which missed. The worst are its only two of transition metals: Ti(NMe2)4 with NH3 is ten million times too slow, for no known reason, and Fe(CO)4 with H2, which changes spin, 20,000 times too fast. Its 20 activation energies are off by 7 kJ/mol (42%), which missed. In that order CCSD(T), which lacks that Ti case, is off by 6%, 16%, elevenfold, eightfold and 21%. Four more cases have no calculated rate. Nearly all the rates are of silanes and germanes, and none is of Mo, W, Ru, Rh or Ir, nor of an exchange between centres, a silylation, an addition to an oxo or a transfer of O.", "In 47 random cases with a rate, most of them small, a separate search from other random starts gave one over ten times higher in 1 (2%), by 300,000 times, and over ten times lower in 2.", "DFT refines only the potential's lowest saddle for a stage, unless that fails. "], "molecules": {"SnCl2": {"spin": "singlet", "reacting_bonds": ["Sn–Cl 2.35 Å, order 1.01"], "charges_e": ["Sn +0.49"], "dipole_D": 3.31, "symmetry_number": 2}, "AlI3": {"spin": "singlet", "reacting_bonds": ["Al–I 2.43 Å, order 1.29"], "charges_e": ["Al +0.35"], "dipole_D": 0.01, "symmetry_number": 6}, "SnClI": {"spin": "singlet", "reacting_bonds": ["Sn–I 2.67 Å, order 1.12"], "charges_e": ["Sn +0.42"], "dipole_D": 2.89, "symmetry_number": 1}, "AlClI2": {"spin": "singlet", "reacting_bonds": ["Al–Cl 2.07 Å, order 1.26"], "charges_e": ["Al +0.41"], "dipole_D": 0.55, "symmetry_number": 2}}, "reaction_enthalpy_at_298_K_kJ_mol": {"ωB97M-V": -22.2, "PW6B95-D3(BJ)": -23.6, "PBE0-D3(BJ)": -22.9, "r²SCAN-D4": -25.1, "CCSD(T)": -23.7, "range": "2.9 kJ/mol, 12% of their mean size", "signs": "agree"}, "of_which_zero_point_kJ_mol": 0.5, "reaction_entropy_at_298_K_J_mol_K": 16.7, "ωB97M-V_reaction_free_energy_at_1_bar_kJ_mol": {"100 °C": -28.5, "200 °C": -30.4, "300 °C": -32.2, "400 °C": -34.1}, "paths": [{"whole_spin": "singlet", "tries": 64, "path": "The lowest found. A lower one may exist.", "stages": [{"no_barrier": "On the potential the free reactants can fall together into an intermediate with both the old and the new bonds with no barrier. ωB97X-D3(BJ) single points at 24 places on that approach, from +1 to -159 kJ/mol over those molecules in their lowest spins, show none over 4 kJ/mol, though one between two of them wouldn't show, and that functional and basis tend to bind more than ωB97M-V does."}, {"no_barrier": "On the potential the free products can fall together into an intermediate with both the old and the new bonds with no barrier. ωB97X-D3(BJ) single points at 24 places on that approach, from +1 to -130 kJ/mol over those molecules in their lowest spins, show none over 4 kJ/mol, though one between two of them wouldn't show, and that functional and basis tend to bind more than ωB97M-V does."}], "lowest_complexes_found": [{"what": "the products' complex", "enthalpy_over_the_free_reactants_at_298_K_kJ_mol": {"ωB97M-V": -148.5, "PW6B95-D3(BJ)": -157.1, "PBE0-D3(BJ)": -156.1, "r²SCAN-D4": -148.1, "range": "9.0 kJ/mol, 6% of their mean size", "signs": "agree"}, "entropy_at_298_K_J_mol_K": -167.9, "parting": ["Sn–Cl 5.18 Å, order 0.00", "Al–I 4.37 Å, order 0.00"], "forming": ["Sn–I 2.67 Å, order 1.14", "Al–Cl 2.09 Å, order 1.22"], "other_bonds_between_the_two": ["Sn–I 2.88 Å, order 0.66", "Cl–Al 2.22 Å, order 0.78"], "charge_on_the_first_reactants_atoms_e": 0.02}, {"what": "an intermediate with both the old and the new bonds", "enthalpy_over_the_free_reactants_at_298_K_kJ_mol": {"ωB97M-V": -121.4, "PW6B95-D3(BJ)": -127.3, "PBE0-D3(BJ)": -128.2, "r²SCAN-D4": -119.6, "range": "8.6 kJ/mol, 7% of their mean size", "signs": "agree"}, "entropy_at_298_K_J_mol_K": -166.1, "parting": ["Sn–Cl 2.64 Å, order 0.49", "Al–I 2.60 Å, order 0.73"], "forming": ["Sn–I 2.88 Å, order 0.66", "Al–Cl 2.23 Å, order 0.77"], "charge_on_the_first_reactants_atoms_e": 0.07}]}], "rates": {"no_saddle": "The methods enter only by the reaction's free energy, so their agreement says nothing of the rate's error.", "°C": [100, 200, 300, 400], "log10_rate_constant_cm3_per_molecule_and_s": {"hard spheres": [-9.7, -9.7, -9.6, -9.6]}, "ωB97M-V_log10_chance_per_collision": [0.0, 0.0, 0.0, 0.0], "ωB97M-V_limited_at_300_°C_by": "the reactants' meeting, so this is only a ceiling, and the need to line up can make the real rate far lower"}, "run_times": ["search over shapes, conformers and spins, with the learned potential OrbMol-v2, 4 runs (3 to 4 atoms): 10 to 14 s each on 4 vCPUs (AMD EPYC, Intel Xeon).", "ωB97X-D3(BJ) relaxations and vibrations, and single points in four functionals, in PySCF, 2 runs (3 atoms): 57 to 85 s each on 4 vCPUs (AMD EPYC).", "ωB97X-D3(BJ) relaxations and vibrations, and single points in four functionals, in PySCF, 2 runs (4 atoms): 91 to 127 s each on 8 vCPUs (AMD EPYC).", "search for a reaction's path, with the learned potential OrbMol-v2 (7 atoms): 142 s on 16 vCPUs (AMD EPYC).", "ωB97X-D3(BJ) single points along a path, in PySCF, 2 runs (7 atoms): 292 to 377 s each on 16 vCPUs (AMD EPYC, Intel Xeon).", "ωB97X-D3(BJ) relaxation of a complex, its vibrations, and single points in four functionals, in PySCF, 2 runs (7 atoms): 668 to 704 s each on 16 vCPUs (AMD EPYC).", "CCSD(T) in a triple-zeta basis, and MP2 in that and a quadruple-zeta one, in PySCF, 2 runs (3 atoms): 56 to 247 s each on 4 vCPUs (AMD EPYC).", "CCSD(T) in a triple-zeta basis, and MP2 in that and a quadruple-zeta one, in PySCF, 2 runs (4 atoms): 207 to 289 s each on 8 vCPUs (AMD EPYC)."]}